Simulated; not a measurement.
{"formula": "CmI2Br", "space_group": "C2/m", "property": "magnetic ground state among collinear orders", "method": {"name": "r²SCAN+rVV10", "program": "dft", "known_error": "On compounds of Ce, Yb and the actinides in our tests, it told rightly whether a magnet has a net moment or is an antiferromagnet in 29 of 41, and gave moments to 30 of 43 that have no magnetic order."}, "notes": ["The moments are spins alone, and a site's is that within a sphere whose radius is about 0.4 of its atom's shortest bond.", "The values with spin–orbit coupling rest on a further run, with no atom moved and the spins started along c. All the others leave it out.", "Nearly all the compounds of Cm from which the hull is built are copies of like elements' compounds, so a missing competing phase is likelier than usual.", "The gap of a halide in r²SCAN+rVV10 is typically 25 to 35% too narrow, by our tests.", "With spin–orbit coupling a gap in r²SCAN+rVV10 is usually too narrow, so it needn't be nearer the real one than the gap without."], "caution": "Some of these results are doubtful; see the notes after them.", "values": {"magnetic_order": "antiferromagnetic", "kind_of_order_is_decided_in_this_method": true, "net_moment_μB_per_formula_unit": 0.0, "site_moments_μB": {"Cm": [6.74, -6.74]}, "with_spin_orbit": {"sizes_of_spin_moments_μB": {"Cm": 6.58}}, "without_it_on_the_same_k_points": {"sizes_of_spin_moments_μB": {"Cm": 6.74}}, "list_of_orders": [{"order": "the ground state's order (spins opposed in all of the Cm–Cm pairs at 4.20 Å, all at 4.41 Å and none at 7.33 Å)", "energy_meV_per_magnetic_atom": -6.9}, {"order": "spins opposed in all of the Cm–Cm pairs at 4.20 Å, all at 4.41 Å and all at 7.33 Å", "energy_meV_per_magnetic_atom": -6.9}, {"order": "spins opposed in all of the Cm–Cm pairs at 4.20 Å, half at 4.41 Å and all at 7.33 Å", "energy_meV_per_magnetic_atom": -5.0}, {"order": "spins opposed in all of the Cm–Cm pairs at 4.20 Å, half at 4.41 Å and none at 7.33 Å", "energy_meV_per_magnetic_atom": -4.9}, {"order": "parallel spins", "energy_meV_per_magnetic_atom": 0}]}, "structure": {"cell": {"a": 7.62, "b": 12.838, "c": 7.333, "beta": 109.54}, "sites": [["Cm", "4g", 0, 0.1635, 0], ["I", "8j", 0.2487, 0.1674, 0.7446], ["Br", "4i", 0.2156, 0, 0.2363]], "relaxed_in": "r²SCAN+rVV10", "starting_structure": "a guess, made by putting other elements into another crystal's structure, with its cell estimated from like compounds, by learned potentials and a fit to DFT's volumes"}, "ground_state": {"method": "r²SCAN+rVV10", "program": "dft", "energy_above_hull_meV_per_atom": 34}, "notes_on_the_results": {"notes": ["By their coarse meshes of k-points, the list's energies can be several meV off.", "Spins are opposed in all of the Cm–Cm pairs at 4.20 Å and in all at 4.41 Å. The spins form alternating (010) layers, 2.2 to 4.2 Å apart.", "This is the lowest state found from 12 collinear starts. The list's distances and energies, per Cm, are from rougher runs with fewer k-points, on the structure relaxed from parallel spins. With the two compared states relaxed and with the full k-points, this state lies 6.9 meV per Cm below parallel spins. The list leaves out further states, from −4.2 up."]}}